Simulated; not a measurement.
{"series": "Core-level shifts of the host's atoms around a guest on a site of Mg next to Ga on a site of Mg in rock-salt MgO", "what_changes": "the guest and the charge, and with them at times the shape or the kind of site", "about": "These values are gathered from the members' own records, and the series may have further members that aren't given here. A pair of members is compared in the methods that have both. The methods disagree on it if two put it in opposite orders, each by more than any stated margin, and it's otherwise too close to tell if one is within that margin. Signs are counted likewise. A percentage is null where the mean size is within the margin. Agreement between methods doesn't show that they're right.", "quantities": [{"quantity": "the O 1s shift of any O that is bonded to H, or else of the defect's own O, or else of the one whose bonds it changes most, or if our count of bonds finds none, of the one within 5.5 Å that has the largest initial-state shift, against its own site in the perfect crystal (or, if it's on none, the mean of the sites), in eV", "methods_and_checks": ["Each is a ΔSCF shift in VASP, with a whole core hole, on r²SCAN's structure in a cell of 160 sites, and is positive for a higher binding energy. A small v is a vacancy. This method missed its lab check: r²SCAN's shifts of hosts' atoms were a mean 56% off those measured for the same bonds at surfaces, at interfaces and in films, mostly too large at charged defects and too small at neutral ones, and its shifts of guests were 89% off. That of Si–H in silicon had the wrong sign, and no metal's line was checked."], "members": [{"member": "Al_Mg–Ga_Mg(0)", "note": "The O is on or near a site of its own, 1.9 Å from the nearest part of the defect, and has 1 Al at 1.93 Å, 4 Mg at 1.97 to 2.34 Å and 1 Ga at 2.34 Å. Another O's initial-state shift in r²SCAN is the other way, +0.45 eV against this one's -0.01.", "r²SCAN": -0.47, "HSE06": -0.44, "PBEsol": -0.38}, {"member": "B_Mg–Ga_Mg(+2)", "note": "The O is on or near a site of its own, 1.4 Å from the nearest part of the defect, and has 1 B at 1.41 Å and 4 Mg at 2.18 to 2.24 Å.", "r²SCAN": 2.66, "HSE06": 2.67, "PBEsol": 2.53}, {"member": "B_Mg–Ga_Mg(0)", "note": "The O is on or near a site of its own, 1.4 Å from the nearest part of the defect, and has 1 B at 1.38 Å and 3 Mg at 2.02 to 2.25 Å. Another O's initial-state shift in r²SCAN is the other way, -1.08 eV against this one's +1.17.", "r²SCAN": 1.01, "HSE06": 1.02, "PBEsol": 0.98}, {"member": "Ga_Mg–Ga_Mg(0)", "note": "The O is on or near a site of its own, 2.0 Å from the nearest part of the defect, and has 4 Mg at 1.96 to 2.23 Å and 2 Ga at 2.00 to 2.39 Å.", "r²SCAN": -0.52, "HSE06": -0.47, "PBEsol": -0.42}], "agreement": {"margin": 0.1, "all methods": {"on_each_member's_sign": {"agree": 4, "disagree": 0}, "on_each_pair's_order": {"agree": 5, "disagree": 0, "too_close_to_tell": 1}}, "HSE06 against r²SCAN": {"on_each_member's_sign": {"agree": 4, "disagree": 0}, "on_each_pair's_order": {"agree": 5, "disagree": 0, "too_close_to_tell": 1}, "mean_difference": 0.025, "mean_absolute_difference_as_percent_of_the_mean_size": 2.1, "mean_absolute_difference_in_changes_between_members_as_percent_of_their_mean_size": 1.3}, "PBEsol against r²SCAN": {"on_each_member's_sign": {"agree": 4, "disagree": 0}, "on_each_pair's_order": {"agree": 5, "disagree": 0, "too_close_to_tell": 1}, "mean_difference": 0.0075, "mean_absolute_difference_as_percent_of_the_mean_size": 7.5, "mean_absolute_difference_in_changes_between_members_as_percent_of_their_mean_size": 7.4}}}]}